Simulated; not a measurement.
{"formula": "Sr3In2Ge3O12", "space_group": "Ia-3d", "property": "phonon spectrum", "method": {"name": "harmonic phonons by finite displacements in r²SCAN", "program": "The DFT code for the forces and phonopy 4.13 for the interpolation, with our own scripts for the force constants and sums", "known_error": "In our tests of r²SCAN on insulators without moments, the highest optical frequency at Γ, without any longitudinal shift, was typically 1.3% from the measured one (91 crystals) and the entropy at 298 K 1.2% (62), with nine in ten within about 6 and 4%, but one soft polar mode was 30% too low."}, "notes": ["The force constants are from frozen waves at 2 distinct wavevectors, on a superlattice that is at least 12 Å across.", "The LO–TO splitting is from Born charges and ε∞ found by perturbation theory with r²SCAN.", "The sums over the modes are given whether or not the crystal survives to each temperature, and leave out anharmonicity and thermal expansion.", "An instability between the calculated wavevectors could be missed, as could a weak one to a uniform strain.", "The Debye temperature is that of a Debye spectrum with the same mean frequency, and can lie far from the usual one, which rests on the sound waves.", "The dispersion's lines are in the reciprocal axes of the conventional cell, and run from Γ up to the wave that doubles the primitive cell. A point with * is interpolated, which is least sure for the lowest branches, and can make a real mode imaginary. At ζ = 0 the longitudinal modes have their shift for that direction. Only the lowest and the highest modes are listed, and … stands for the rest.", "The remaining notes are on the crystal's structure and ground state.", "The gap in r²SCAN is typically 20 to 30% too narrow, by our tests."], "values": {"has_imaginary_modes": false, "highest_frequency_cm-1": 786, "optical_frequencies_at_gamma_cm-1": [83, 83, 83, 85, 85, 85, 101, 101, 101, 106, 106, 106, 110, 110, 110, 110, 110, 111, 113, 113, 113, 114, 119, 119, 119, 120, 120, 120, 124, 124, 124, 125, 125, 138, 138, 138, 149, 149, 149, 150, 150, 156, 157, 157, 157, 159, 159, 159, 159, 159, 159, 166, 166, 166, 176, 176, 176, 180, 180, 180, 186, 186, 186, 188, 191, 191, 191, 195, 195, 202, 202, 202, 209, 209, 209, 214, 214, 214, 218, 218, 218, 221, 222, 222, 226, 226, 226, 248, 248, 248, 261, 261, 261, 265, 265, 265, 272, 272, 272, 278, 278, 278, 285, 285, 287, 287, 287, 291, 291, 291, 291, 300, 300, 300, 307, 307, 307, 310, 310, 310, 311, 311, 320, 320, 320, 320, 320, 322, 322, 322, 326, 335, 351, 362, 362, 362, 363, 364, 364, 364, 364, 364, 364, 368, 368, 377, 377, 377, 380, 380, 380, 388, 388, 388, 401, 401, 401, 410, 410, 411, 411, 411, 418, 425, 425, 440, 440, 446, 446, 446, 447, 447, 447, 448, 450, 450, 450, 452, 452, 453, 453, 453, 459, 459, 459, 475, 475, 475, 500, 638, 638, 638, 644, 644, 644, 657, 657, 657, 662, 662, 662, 664, 664, 664, 674, 674, 674, 683, 683, 690, 690, 690, 695, 695, 709, 709, 709, 723, 723, 723, 737, 737, 749, 751, 753, 753, 753, 753, 753, 755, 755, 755, 766, 775, 786, 786, 786], "frequencies_at_zone_boundary_cm-1": {"H": [70, 70, 70, 70, 70, 70, 75, 75, 76, 76, 76, 76, 110, 110, 110, 110, 110, 110, 111, 111, 111, 111, 125, 125, 125, 125, 125, 125, 127, 127, 127, 127, 132, 132, 132, 132, 132, 132, 141, 141, 144, 144, 144, 144, 144, 144, 151, 151, 151, 151, 151, 151, 168, 168, 172, 172, 172, 172, 179, 179, 179, 179, 179, 179, 192, 192, 194, 194, 194, 194, 194, 194, 198, 198, 209, 209, 209, 209, 209, 209, 219, 219, 219, 219, 225, 225, 225, 225, 225, 225, 255, 255, 255, 255, 255, 255, 277, 277, 277, 277, 277, 277, 280, 280, 280, 280, 282, 282, 287, 287, 287, 287, 287, 287, 300, 300, 300, 300, 300, 300, 317, 317, 319, 319, 319, 319, 320, 320, 320, 320, 320, 320, 342, 342, 342, 342, 342, 342, 359, 359, 359, 359, 359, 359, 374, 374, 375, 375, 375, 375, 376, 376, 376, 376, 376, 376, 409, 409, 409, 409, 409, 409, 427, 427, 427, 427, 427, 427, 436, 436, 436, 436, 436, 436, 449, 449, 449, 449, 452, 452, 452, 452, 452, 452, 461, 461, 477, 477, 477, 477, 477, 477, 638, 638, 638, 638, 659, 659, 659, 659, 663, 663, 663, 663, 663, 663, 671, 671, 671, 671, 671, 671, 692, 692, 704, 704, 704, 704, 704, 704, 746, 746, 746, 746, 746, 746, 753, 753, 753, 753, 753, 753, 758, 758, 775, 775, 775, 775, 775, 775]}, "dispersion_cm-1": {"(ζ, 0, 0)": {"ζ = 0": [0, 0, 0, 83, 83, 84, 85, 85, 85, 101, 101, 101, 106, 106, 106, 110, 110, 110, 110, 110, 111, 113, 113, 113, 114, 119, 119, 120, 120, 120, 121, 124, 124, 124, "…", 755, 755, 755, 766, 770, 775, 786, 786, 786], "ζ = 1/2*": [39, 39, 74, 79, 80, 80, 80, 88, 90, 90, 92, 93, 93, 99, 99, 104, 107, 109, 111, 111, 117, "…", 765, 774, 775, 782, 782, 783], "ζ = 1": [70, 70, 70, 70, 70, 70, 75, 75, 76, 76, 76, 76, 110, 110, 110, 110, 110, 110, 111, 111, 111, 111, 125, 125, 125, 125, 125, 125, 127, 127, 127, 127, 132, 132, 132, 132, 132, 132, 141, 141, 144, 144, 144, 144, 144, 144, 151, 151, 151, 151, 151, 151, 168, 168, 172, 172, 172, 172, 179, 179, 179, 179, 179, 179, 192, 192, "…", 704, 704, 704, 704, 704, 704, 746, 746, 746, 746, 746, 746, 753, 753, 753, 753, 753, 753, 758, 758, 775, 775, 775, 775, 775, 775]}, "(ζ, ζ, 0)": {"ζ = 0": [0, 0, 0, 83, 83, 84, 85, 85, 85, 101, 101, 101, 106, 106, 106, 110, 110, 110, 110, 110, 111, 113, 113, 113, 114, 119, 119, 120, 120, 120, 121, 124, 124, 124, "…", 755, 755, 755, 766, 770, 775, 786, 786, 786], "ζ = 1/4*": [28, 35, 53, 75, 83, 85, 85, 86, 89, 93, 99, 100, 100, 101, 103, "…", 771, 775, 783, 786, 786], "ζ = 1/2*": [54, 54, 67, 67, 88, 88, 91, 91, 92, 92, 95, 95, 99, 99, 102, 102, 103, 103, 108, 108, 113, 113, 117, 117, 118, 118, 123, 123, 125, 125, "…", 755, 755, 760, 760, 769, 769, 777, 777, 786, 786]}, "(ζ, ζ, ζ)": {"ζ = 0": [0, 0, 0, 83, 83, 84, 85, 85, 85, 101, 101, 101, 106, 106, 106, 110, 110, 110, 110, 110, 111, 113, 113, 113, 114, 119, 119, 120, 120, 120, 121, 124, 124, 124, "…", 755, 755, 755, 766, 770, 775, 786, 786, 786], "ζ = 1/2*": [72, 72, 72, 72, 78, 78, 78, 78, 99, 99, 99, 99, 100, 100, 100, 100, 110, 110, 110, 110, 114, 114, 114, 114, 124, 124, 124, 124, 125, 125, 125, 125, 132, 132, 132, 132, 136, 136, 136, 136, 139, 139, 139, 139, 151, 151, 151, 151, 152, 152, 152, 152, 156, 156, 156, 156, 167, 167, 167, 167, "…", 743, 743, 743, 743, 746, 746, 746, 746, 747, 747, 747, 747, 765, 765, 765, 765, 782, 782, 782, 782], "ζ = 1": [70, 70, 70, 70, 70, 70, 75, 75, 76, 76, 76, 76, 110, 110, 110, 110, 110, 110, 111, 111, 111, 111, 125, 125, 125, 125, 125, 125, 127, 127, 127, 127, 132, 132, 132, 132, 132, 132, 141, 141, 144, 144, 144, 144, 144, 144, 151, 151, 151, 151, 151, 151, 168, 168, 172, 172, 172, 172, 179, 179, 179, 179, 179, 179, 192, 192, "…", 704, 704, 704, 704, 704, 704, 746, 746, 746, 746, 746, 746, 753, 753, 753, 753, 753, 753, 758, 758, 775, 775, 775, 775, 775, 775]}}, "density_of_states": {"bin_width_cm-1": 40, "percent_of_modes": [0, 2, 8, 11, 9, 7, 6, 10, 5, 7, 6, 8, 1, 0, 0, 0, 7, 4, 6, 3]}, "mean_frequency_cm-1": 352, "mean_frequency_by_element_cm-1": {"Sr": 153, "In": 175, "Ge": 295, "O": 445}, "debye_temperature_of_the_mean_frequency_K": 675, "widest_gap_cm-1": 138, "branch_groups": [{"branches": 192, "range_cm-1": [0, 500], "kinetic_energy_percent": {"O": 53, "Sr": 19, "Ge": 16, "In": 12}}, {"branches": 48, "range_cm-1": [638, 786], "kinetic_energy_percent": {"O": 88, "Ge": 12}}], "zero_point_energy_meV_per_atom": 65.4, "vibrational_free_energy_meV_per_atom": {"50 K": 65, "100 K": 64, "200 K": 54, "298 K": 38, "600 K": -51, "1000 K": -223}, "vibrational_entropy_J_per_K_mol_atoms": {"50 K": 1.2, "100 K": 4.8, "200 K": 13.0, "298 K": 20.0, "600 K": 35.0, "1000 K": 47.1}, "isochoric_heat_capacity_J_per_K_mol_atoms": {"50 K": 2.9, "100 K": 8.2, "200 K": 15.5, "298 K": 19.2, "600 K": 23.1, "1000 K": 24.2}, "isochoric_specific_heat_at_298_K_J_per_g_K": 0.426, "mean_on_site_force_constant_N_per_m": {"Sr": 142, "In": 262, "Ge": 542, "O": 221}, "rms_displacement_along_one_axis_at_298_K_Å": {"Sr": 0.076, "In": 0.066, "Ge": 0.062, "O": 0.079}, "rms_displacement_along_one_axis_at_0_K_Å": {"Sr": 0.038, "In": 0.033, "Ge": 0.034, "O": 0.055}}, "structure": {"cell": {"a": 12.9}, "sites": [["Sr", "24c", 0.125, 0, 0.25], ["In", "16a", 0, 0, 0], ["Ge", "24d", 0.375, 0, 0.25], ["O", "96h", 0.0386, 0.0508, 0.656]], "relaxed_in": "r²SCAN", "starting_structure": "a guess, made by putting other elements into another crystal's structure, and relaxing or resizing it with learned potentials"}, "ground_state": {"method": "r²SCAN", "program": "dft", "energy_above_hull_meV_per_atom": 0, "magnetic_order": "none"}, "notes_on_the_results": {"notes": ["The optical frequencies at Γ are without the shift of the longitudinal modes, which takes none above the highest.", "The zone's boundary is listed only where a wave doubles the cell. The softest mode there has 35% of its kinetic energy on Sr, 30% on In, 19% on Ge and 17% on O."]}, "run_times": {"this_property": ["r²SCAN single point, 19 runs: from 27 s (80 atoms, 32 k-points) to 5.2 min (160 atoms, 16 k-points) on 16 vCPUs, summing to 44 min.", "r²SCAN DFPT permittivity and Born charges with their ground state (80 atoms, 2×2×2 k-mesh, further k-points of its own for the field's response): 2.0 min on 16 vCPUs (Intel Xeon).", "phonopy, phonon spectrum and thermal properties from given force constants (80 atoms): 14 s on 4 vCPUs (Intel Xeon).", "phonopy, phonon density of states from given force constants (80 atoms): 3 s on 4 vCPUs (Intel Xeon).", "phonopy, phonon dispersion from given force constants (80 atoms): 4 s on 4 vCPUs (Intel Xeon).", "Together these used 12 vCPU-hours."]}}